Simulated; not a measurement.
{"property": "how strain changes a point defect's energies", "host": "α-Al2O3", "formula": "Al2O3", "defect": "Mo on a site of Al", "symbol": "Mo_Al", "method": "Plane-wave PAW DFT, in a supercell of 190 sites with one k-point away from Γ, Gaussian smearing of 0.01 eV and no symmetry, at 0 K and without vibrations, dispersion or spin–orbit coupling. Each charge starts from its own lowest site, structure and spin, which a search of many sites, rebonded shapes and random moves had found in r²SCAN and HSE06, without strain. HSE06 relaxed the atoms to 0.005 eV/Å without strain, and to 0.01 at each strain of the series. DD-r²SCAN and r²SCAN each moved the atoms again, without strain. Each method has its own lattice and elastic constants, and its cutoff's middle is 510 eV in HSE06, 570 eV in DD-r²SCAN and 570 eV in r²SCAN. DD-r²SCAN is a dielectric-dependent global hybrid on r²SCAN, whose 32.2% of exact exchange is the inverse of r²SCAN's optical permittivity. G₀W₀ gives only the slope of the host's gap, on r²SCAN's orbitals and lattice and among 4×4×4 k-points. Each relaxed cell was searched for lower electronic states, with an open shell's net spin held. A strained one starts from the unstrained structure and magnetic order, so another form may come lower under strain. Dipoles come from the stress less the perfect supercell's, averaged over the defect's own symmetry. Charged formation energies have Kumagai and Oba's correction, with r²SCAN's static permittivity and its slope in the strain. Their dipoles take the band edge's own slope, in place of the program's estimated offset.", "known_error": "Against measurements, and as a share of their mean size, HSE06 missed the volumes of 12 dopants in Si, Ge, GaAs and diamond by 20% on average, the pressure shifts of 16 levels in Si, Ge, GaAs and InP by 19%, and the traceless dipoles of 6 defects in Si and diamond by 26%, with every clear sign right. Most of those levels' shifts are largely the band's own. No other host was checked, and so no oxide or nitride.", "definitions": "Strain and stress are positive in tension. The conventional cell's a lies along x and its b in the plane of x and y, and tensors are listed as xx, yy, zz, yz, xz and xy. The elastic dipole is minus the formation energy's slope in the strain, with the atoms' chemical potentials fixed. The relaxation volume is that energy's slope in the pressure, where 1 Å³ is 6.24 meV/GPa. It's the crystal's change of volume at a fixed number of sites. An atom's listed neighbours are only its nearest, and may leave out bonds that are over about a tenth longer. A charged defect's values depend on where its electrons go, and have the Fermi level tied to the valence band's top unless they name the conduction band. Where a strain splits either edge, dipoles and slopes take its mean, while the series takes the highest valence state and the lowest conduction one. Under biaxial strain the crystal is a film on the named plane with a free face, and under uniaxial stress a bar along the named direction with free sides, both by linear elasticity. The values hold only for the printed form and its copies under the host's symmetry. Any form on an unlike site or along an unlike bond wasn't strained, though it can lie close in energy and have slopes of the other sign.", "notes": ["By the search it can also take the charge -4, -3, -2, +2 and +3, at which it wasn't strained.", "All the methods share a supercell and k-point that needn't have the host's symmetry. Where an unpaired electron has nearly equal orbitals to choose from, that can pick one or turn the dipole."], "host_crystal": {"space_group": "R-3c", "a_b_c_Å": {"HSE06": [4.753, 4.753, 12.98], "DD-r²SCAN": [4.719, 4.719, 12.89], "r²SCAN": [4.759, 4.759, 12.996]}, "volume_per_atom_Å3": {"HSE06": 8.46, "DD-r²SCAN": 8.29, "r²SCAN": 8.5}, "bulk_modulus_GPa": {"HSE06": 258, "DD-r²SCAN": 277, "r²SCAN": 255}, "elastic_constants_in_HSE06_GPa": {"C11": 500, "C12": 166, "C13": 121, "C14": 21, "C24": -21, "C33": 503, "C44": 150, "C56": 21, "C66": 167}, "band_gap_eV": {"HSE06": 8.17, "DD-r²SCAN": 10.51, "r²SCAN": 7.15}, "gap_under_pressure_meV_per_GPa": {"HSE06": 51.3, "DD-r²SCAN": 50.2, "r²SCAN": 49.6, "G₀W₀": 56.8}, "dipole_to_add_per_unit_charge_for_the_conduction_band_in_HSE06_eV": [17.6, 17.6, 5.3, 0.0, 0.0, 0.0]}, "states": [{"charge": 1, "net_spin_μB": 2, "structure_in_HSE06": {"point_group_within_0.04_Å": "3", "in_words": "One Mo has 6 O at 1.96 to 2.03 Å and 1 Al at 2.77 Å, and lies on a site of Al, which in the perfect crystal has 6 neighbours at a mean 1.91 Å. The largest moments, in μB, are 1.54 on Mo.", "nearest_atoms_Å": ["Mo 0.00 0.00 0.00", "O -0.79 1.56 0.88", "O -0.96 -1.46 0.88", "O 1.75 -0.10 0.88", "O 0.77 -1.28 -1.38", "O -1.50 -0.03 -1.38", "O 0.72 1.31 -1.38", "Al 0.00 0.00 -2.77"]}, "Bader_charges_and_volumes_in_HSE06": "Mo +2.37 e and 9.7 Å³; the perfect host's Al +2.59 e and 3.1 Å³; the perfect host's O -1.72 e and 12.0 Å³", "elastic_dipole_eV": {"HSE06": [10.1, 10.1, 17.7, 0.0, 0.0, 0.0], "DD-r²SCAN": [11.3, 11.3, 18.5, 0.0, 0.0, 0.0], "r²SCAN": [10.7, 10.7, 17.9, 0.0, 0.0, 0.0]}, "relaxation_volume_Å3": {"HSE06": 8.0, "DD-r²SCAN": 8.0, "r²SCAN": 8.3}, "relaxation_volume_with_the_Fermi_level_at_the_conduction_band_Å3": {"HSE06": 16.2, "DD-r²SCAN": 16.1, "r²SCAN": 16.3}, "slopes_of_the_formation_energy": {"meV_per_%_of_biaxial_strain": {"(0 0 1)": {"HSE06": -117, "DD-r²SCAN": -137, "r²SCAN": -129}}, "meV_per_%_of_strain_under_uniaxial_stress": {"[1 0 0]": {"HSE06": -41, "DD-r²SCAN": -48, "r²SCAN": -45}}}}, {"charge": 0, "net_spin_μB": 3, "structure_in_HSE06": {"point_group_within_0.04_Å": "3", "in_words": "One Mo has 6 O at 2.03 to 2.08 Å and 4 Al at 2.70 to 2.84 Å, and lies on a site of Al, which in the perfect crystal has 6 neighbours at a mean 1.91 Å. The largest moments, in μB, are 2.34 on Mo.", "nearest_atoms_Å": ["Mo 0.00 0.00 0.00", "O -0.80 1.63 0.90", "O 1.81 -0.12 0.90", "O -1.01 -1.51 0.90", "O 0.80 -1.31 -1.40", "O -1.53 -0.04 -1.40", "O 0.74 1.35 -1.40", "Al 0.00 0.00 -2.70", "Al -0.01 2.80 -0.47", "Al 2.42 -1.39 -0.47", "Al -2.42 -1.40 -0.47"]}, "Bader_charges_and_volumes_in_HSE06": "Mo +1.92 e and 11.0 Å³", "elastic_dipole_eV": {"HSE06": [15.3, 15.3, 13.4, 0.0, 0.0, 0.0], "DD-r²SCAN": [16.8, 16.8, 14.6, 0.0, 0.0, 0.0], "r²SCAN": [15.6, 15.6, 13.5, 0.0, 0.0, 0.0]}, "relaxation_volume_Å3": {"HSE06": 9.1, "DD-r²SCAN": 9.3, "r²SCAN": 9.3}, "slopes_of_the_formation_energy": {"meV_per_%_of_biaxial_strain": {"(0 0 1)": {"HSE06": -241, "DD-r²SCAN": -266, "r²SCAN": -249}}, "meV_per_%_of_strain_under_uniaxial_stress": {"[1 0 0]": {"HSE06": -85, "DD-r²SCAN": -94, "r²SCAN": -88}}}}, {"charge": -1, "net_spin_μB": 2, "structure_in_HSE06": {"point_group_within_0.04_Å": "3", "in_words": "One Mo has 6 O at 2.10 to 2.12 Å, 1 Al at 2.53 Å and 3 Al at 2.80 Å, and lies on a site of Al, which in the perfect crystal has 6 neighbours at a mean 1.91 Å. The largest moments, in μB, are 1.56 on Mo.", "nearest_atoms_Å": ["Mo 0.00 0.00 0.00", "O -0.81 1.67 0.98", "O 1.85 -0.14 0.98", "O -1.04 -1.53 0.98", "O 0.85 -1.38 -1.36", "O -1.62 -0.04 -1.36", "O 0.77 1.43 -1.36", "Al 0.00 0.00 -2.53", "Al 0.00 2.77 -0.39", "Al 2.40 -1.38 -0.39", "Al -2.40 -1.39 -0.39"]}, "Bader_charges_and_volumes_in_HSE06": "Mo +1.35 e and 12.6 Å³", "elastic_dipole_eV": {"HSE06": [22.3, 22.3, 8.8, 0.0, 0.0, 0.0], "DD-r²SCAN": [24.1, 24.1, 9.9, 0.0, 0.0, 0.0], "r²SCAN": [22.9, 22.9, 7.9, 0.0, 0.0, 0.0]}, "relaxation_volume_Å3": {"HSE06": 10.9, "DD-r²SCAN": 11.0, "r²SCAN": 11.0}, "relaxation_volume_with_the_Fermi_level_at_the_conduction_band_Å3": {"HSE06": 2.7, "DD-r²SCAN": 3.0, "r²SCAN": 3.1}, "slopes_of_the_formation_energy": {"meV_per_%_of_biaxial_strain": {"(0 0 1)": {"HSE06": -403, "DD-r²SCAN": -435, "r²SCAN": -421}}, "meV_per_%_of_strain_under_uniaxial_stress": {"[1 0 0]": {"HSE06": -141, "DD-r²SCAN": -153, "r²SCAN": -149}}}}], "levels": [{"transition": "(+1/0)", "above_the_valence_band_eV": {"HSE06": 3.46, "DD-r²SCAN": 4.3, "r²SCAN": 2.74}, "growth_of_its_distance_from_the_valence_band_meV_per_GPa": {"HSE06": 7, "DD-r²SCAN": 8, "r²SCAN": 6}, "growth_of_its_distance_from_the_conduction_band_meV_per_GPa": {"HSE06": 44, "DD-r²SCAN": 42, "r²SCAN": 43}}, {"transition": "(0/-1)", "above_the_valence_band_eV": {"HSE06": 6.68, "DD-r²SCAN": 7.94, "r²SCAN": 5.98}, "growth_of_its_distance_from_the_valence_band_meV_per_GPa": {"HSE06": 11, "DD-r²SCAN": 11, "r²SCAN": 11}, "growth_of_its_distance_from_the_conduction_band_meV_per_GPa": {"HSE06": 40, "DD-r²SCAN": 39, "r²SCAN": 39}}], "agreement_of_the_methods": "Each of the defect's volumes and slopes has 3 methods. Of the 15 that aren't close to zero, they agree on every sign, and their range is a median 7% of the largest size. They agree on the order of the charges' volumes.", "series_in_HSE06": {"hydrostatic_pressure": {"volume_change_%": [-1.5, 0.0, 1.5], "pressure_GPa": [3.99, 0.0, -3.74], "band_gap_eV": [8.369, 8.17, 7.973], "charge_+1": {"change_in_formation_energy_meV": [196, 0, -188], "the_same_at_the_conduction_band_meV": [395, 0, -385], "mean_distance_from_Mo_to_its_6_nearest_O_Å": [1.988, 1.995, 2.001]}, "charge_0": {"change_in_formation_energy_meV": [223, 0, -215], "mean_distance_from_Mo_to_its_6_nearest_O_Å": [2.044, 2.052, 2.06]}, "charge_-1": {"change_in_formation_energy_meV": [266, 0, -258], "mean_distance_from_Mo_to_its_6_nearest_O_Å": [2.096, 2.106, 2.116]}, "(+1/0)_above_the_valence_band_eV": [3.483, 3.456, 3.429], "(0/-1)_above_the_valence_band_eV": [6.721, 6.678, 6.635]}, "biaxial_strain_on_(0 0 1)": {"strain_%": [-2.0, -1.0, 0.0, 1.0, 2.0], "stress_GPa": [-13.01, -6.29, 0.0, 5.88, 11.37], "volume_change_per_unit_strain": 1.52, "band_gap_eV": [8.594, 8.408, 8.17, 7.843, 7.519], "rise_of_the_valence_top_beyond_its_mean_slope_meV": [222, 88, 0, -2, -6], "charge_+1": {"change_in_formation_energy_meV": [461, 206, 0, -116, -232], "the_same_at_the_conduction_band_meV": [885, 444, 0, -443, -883], "mean_distance_from_Mo_to_its_6_nearest_O_Å": [1.979, 1.987, 1.995, 2.003, 2.011]}, "charge_0": {"change_in_formation_energy_meV": [485, 242, 0, -240, -477], "mean_distance_from_Mo_to_its_6_nearest_O_Å": [2.034, 2.043, 2.052, 2.061, 2.07]}, "charge_-1": {"change_in_formation_energy_meV": [553, 308, 0, -407, -824], "mean_distance_from_Mo_to_its_6_nearest_O_Å": [2.086, 2.096, 2.106, 2.116, 2.126]}, "(+1/0)_above_the_valence_band_eV": [3.48, 3.492, 3.456, 3.332, 3.211], "(0/-1)_above_the_valence_band_eV": [6.747, 6.744, 6.678, 6.511, 6.331]}, "uniaxial_stress_along_[1 0 0]": {"strain_%": [-1.0, 0.0, 1.0], "stress_GPa": [-4.3, 0.0, 4.23], "volume_change_per_unit_strain": 0.53, "band_gap_eV": [8.242, 8.17, 8.053], "rise_of_the_valence_top_beyond_its_mean_slope_meV": [40, 0, 0], "charge_+1": {"change_in_formation_energy_meV": [77, 0, -52], "the_same_at_the_conduction_band_meV": [149, 0, -169], "mean_distance_from_Mo_to_its_6_nearest_O_Å": [1.992, 1.995, 1.998]}, "charge_0": {"change_in_formation_energy_meV": [84, 0, -85], "mean_distance_from_Mo_to_its_6_nearest_O_Å": [2.049, 2.052, 2.055]}, "charge_-1": {"change_in_formation_energy_meV": [76, 0, -145], "mean_distance_from_Mo_to_its_6_nearest_O_Å": [2.103, 2.106, 2.11]}, "(+1/0)_above_the_valence_band_eV": [3.463, 3.456, 3.423], "(0/-1)_above_the_valence_band_eV": [6.67, 6.678, 6.618]}}, "run_times": ["HSE06 relaxation and search for lower states of the perfect supercell, in the DFT code (190 atoms): 35 s on one H200.", "HSE06 relaxation and search for lower states, in the DFT code, 4 runs (190 atoms): 25 to 81 s each on one H100.", "HSE06 relaxations and searches for lower states under strain of the perfect supercell, in the DFT code (190 atoms): 43 s on one H100.", "HSE06 relaxations and searches for lower states under strain of the perfect supercell, in the DFT code, 2 runs (190 atoms): 41 to 74 s each on one H200.", "HSE06 relaxations and searches for lower states under strain, in the DFT code, 3 runs (190 atoms): 137 to 428 s each on one H100.", "DD-r²SCAN relaxation and search for lower states of the perfect supercell, in the DFT code (190 atoms): 36 s on one H200.", "DD-r²SCAN relaxation and search for lower states, in the DFT code, 3 runs (190 atoms): 35 to 97 s each on one H100.", "r²SCAN relaxation and search for lower states of the perfect supercell, in the DFT code (190 atoms): 118 s on 8 vCPUs (AMD EPYC).", "r²SCAN relaxation and search for lower states, in the DFT code, 3 runs (190 atoms): 164 to 1,111 s each on 8 vCPUs (AMD EPYC, Intel Xeon)."]}